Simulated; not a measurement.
{"formula": "CuCo4GaSe8", "space_group": "F-43m", "property": "effective masses", "method": {"name": "r²SCAN without spin–orbit coupling or phonons, as the bare bands' conductivity masses, averaged over each edge's carriers at 300 K", "program": "The DFT code and BoltzTraP2 26.3.1", "known_error": "We have no test on the edges of a gap that may lie between d levels, whose masses depend strongly on the functional."}, "notes": ["The distance to the next band is the least at one k-point, among the states within 0.1 eV of the edge.", "Spin–orbit coupling splits a degenerate valence top, and in our tests on nine cubic crystals made the holes' density-of-states mass 1.8 times lighter.", "Coordinates of k are in the reciprocal axes of the conventional cell.", "The remaining notes are on the crystal's structure and ground state.", "r²SCAN puts Cu's and Ag's filled d levels too high, so such a compound's gap is typically 0.6 to 1.1 eV too narrow, and can close."], "caution": "Some of these results are doubtful; see the notes after them.", "values": {"electron_mass_mₑ": 0.73, "electron_density_of_states_mass_mₑ": 1.9, "effective_density_of_conduction_states_at_300_K_per_cm3": 6.4e+19, "conduction_bottom_at": "near k = (0.89, 0, 0)", "distance_to_the_next_conduction_band_eV": 0.03, "hole_mass_mₑ": 2.4, "hole_density_of_states_mass_mₑ": 5.1, "effective_density_of_valence_states_at_300_K_per_cm3": 2.9e+20, "valence_top_at": "Γ", "distance_to_the_next_valence_band_eV": 0.0}, "structure": {"cell": {"a": 10.076}, "sites": [["Cu", "4a", 0, 0, 0], ["Co", "16e", 0.6278, 0.6278, 0.6278], ["Ga", "4c", 0.25, 0.25, 0.25], ["Se", "16e", 0.3888, 0.3888, 0.3888], ["Se", "16e", 0.8617, 0.8617, 0.8617]], "relaxed_in": "r²SCAN", "starting_structure": "a guess, made by putting other elements into another crystal's structure, and relaxing or resizing it with learned potentials"}, "ground_state": {"method": "r²SCAN", "program": "dft", "energy_above_hull_meV_per_atom": 8, "magnetic_order": "none"}, "notes_on_the_results": {"notes": ["Three bands meet at the valence top.", "The gap of these bands, 0.42 eV, is well under HSE06's with spin–orbit coupling, 0.80, but HSE06 can overstate the gaps of such compounds, so either may be the nearer."]}, "run_times": {"this_property": ["r²SCAN single point with band energies, 3 runs (14 atoms, 5×5×5 k-mesh): from 13 s (bands at 1 k-point) to 29 s (bands at 34 k-points) on 4 vCPUs (AMD EPYC), summing to 64 s.", "r²SCAN single point with band energies, 4 runs (14 atoms, 5×5×5 k-mesh): from 19 s (bands at 96 k-points) to 43 s (bands at 320 k-points) on 16 vCPUs (AMD EPYC), summing to 2.3 min.", "BoltzTraP2, band interpolation and Boltzmann transport (14 atoms, 7 bands, 256 irreducible k-points): 8 s on 4 vCPUs (AMD EPYC).", "Together these used 41 vCPU-minutes."]}}